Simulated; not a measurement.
{"formula": "SrMnGe", "space_group": "P4/nmm", "property": "orbital make-up of the electronic states", "method": {"name": "r²SCAN+rVV10, with Löwdin's projections of the states", "program": "our DFT code", "known_error": "In our tests on 61 crystals, our DFT code and VASP agreed within 0.05 eV on a centre and 1 point on a share nine times in ten, but another choice of orbitals often changes a share by 10 to 60% of itself, and typically moves a centre by 0.1 eV, or by 0.3 for an early metal's d and 0.7 for a metal's p."}, "notes": ["Our DFT code projects the states on free atoms' orbitals, made orthogonal by Löwdin's method, and our own script averages over energy, so counts and shares are approximate.", "A shell's centre is the mean energy of the middle 80% of its filled states, over all its element's atoms, and its marks are the means around their 10% and 90% points. Its count includes its share of the bonds, so a formally empty shell has one too.", "Energies are from the valence-band top, and states are counted down to −12 eV, or −17 for Ge 4s and Ge 4p. A shell may have gaps between its marks, so its centre is a mean and needn't be a level. Weight in a distant band can pull a mark far out, and the centre too.", "The shares of the highest filled and the lowest empty state are means over any states that are degenerate with them. Those within 0.3 eV can differ, since a flatter band nearby can outweigh that state.", "The rest of the states lies in shells that aren't named, such as most elements' outer s, or in no orbital, as between the atoms. Most metals' empty p shells aren't projected on, so their neighbours' counts and shares take in part of that weight.", "The empty d shell of Sr is projected on for the shares, and not for the counts.", "The d shell of Sr is wide enough to take in part of the neighbours' states, so its weight in the filled states can be too high.", "The remaining notes are on the crystal's structure and ground state.", "A crystal with this formula and space group has been made, but this one began from another, predicted structure, and needn't have the same arrangement of atoms.", "r²SCAN+rVV10 can choose the wrong magnetic order, or give one to a crystal that really has none."], "caution": "The crystal's structure or ground state is in some doubt; see the notes after the results.", "structure": {"origin_choice": 2, "cell": {"a": 4.378, "c": 7.426}, "sites": [["Sr", "2c", 0.25, 0.25, 0.3306], ["Mn", "2a", 0.75, 0.25, 0], ["Ge", "2c", 0.25, 0.25, 0.7976]], "relaxed_in": "r²SCAN+rVV10", "starting_structure": "a guess, made by putting other elements into a structure that a learned potential had relaxed, and scaling its cell"}, "values": {"filled_shells": {"Mn 3d": {"electrons_per_atom": 5.5, "centre_eV": -3.46, "lower_mark_eV": -4.3, "upper_mark_eV": -1.4}, "Ge 4s": {"electrons_per_atom": 1.6, "centre_eV": -8.53, "lower_mark_eV": -9.3, "upper_mark_eV": -5.3}, "Ge 4p": {"electrons_per_atom": 4.1, "centre_eV": -2.23, "lower_mark_eV": -4.2, "upper_mark_eV": -0.8}}, "shares_within_0.3_eV_of_the_valence_band_top_percent": {"Ge 4p": 42, "Mn 3d": 41, "Sr 4d": 12, "the rest": 4}, "shares_within_0.3_eV_of_the_conduction_band_bottom_percent": {"Sr 4d": 58, "Mn 3d": 26, "Ge 4p": 6, "the rest": 10}, "shares_of_the_highest_filled_state_percent": {"Mn 3d": 45, "Ge 4p": 44, "Sr 4d": 6, "the rest": 4}, "shares_of_the_lowest_empty_state_percent": {"Sr 4d": 64, "Mn 3d": 21, "Ge 4p": 3, "the rest": 11}}, "ground_state": {"method": "r²SCAN+rVV10", "program": "our DFT code", "energy_above_hull_meV_per_atom": 0, "magnetic_order": "antiferromagnetic"}, "notes_on_the_results": {"notes": ["The remaining notes are on the crystal's structure and ground state.", "The crystal's relaxation moved far from the starting structure.", "The crystal's strongest bonds, judged by their lengths, formed layers before its relaxation, and now form a three-dimensional network.", "Calculated moments can open a gap as narrow as this crystal's in one that is really a metal, as r²SCAN's do in TaSe₂, though a real gap may also be wider."]}, "run_times": {"this_property": ["Our DFT code, r²SCAN+rVV10 single point with density of states, 2 runs (12 atoms, 192 k-points, 676-point k-mesh for the density of states, spin-polarised): 45 to 62 s each on 16 vCPUs (AMD EPYC).", "Of these, the runs added for the analysis of the shells (methods run: r²SCAN+rVV10) used 17 vCPU-minutes.", "Of these, the runs added for the analysis of the band edges (methods run: r²SCAN+rVV10) used 12 vCPU-minutes.", "A calculation may also rest on runs that weren't added for it."]}}